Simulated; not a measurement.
{"formula": "RaEuHfZrO6", "space_group": "F-43m", "property": "effective masses", "method": {"name": "r²SCAN without spin–orbit coupling or phonons, as the bare bands' conductivity masses, averaged over each edge's carriers at 300 K", "program": "The DFT code and BoltzTraP2 26.3.1"}, "notes": ["The distance to the next band is the least at one k-point, among the states within 0.1 eV of the edge.", "A density-of-states mass is that of one band with both spins which would hold as many carriers.", "The moments are held in their order, which a real crystal may have lost at 300 K. Another order, even of nearly the same energy, can halve or double a heavy mass.", "r²SCAN puts europium's filled 4f states too high, so the holes here may be theirs where a real crystal's aren't.", "The remaining notes are on the crystal's structure and ground state.", "Nearly all the compounds of Ra from which the hull is built are copies of like elements' compounds, so a missing competing phase is likelier than usual.", "r²SCAN can make the volume of a compound of divalent Eu 5% too small.", "r²SCAN puts europium's filled 4f states too high, so the real gap may be much wider than r²SCAN's.", "With spin–orbit coupling a gap in r²SCAN is usually too narrow, so it needn't be nearer the real one than the gap without.", "r²SCAN can choose the wrong magnetic order, or give one to a crystal that really has none."], "caution": "Some of these results are doubtful; see the notes after them.", "structure": {"cell": {"a": 8.364}, "sites": [["Ra", "4a", 0, 0, 0], ["Eu", "4b", 0.5, 0.5, 0.5], ["Hf", "4c", 0.25, 0.25, 0.25], ["Zr", "4d", 0.75, 0.75, 0.75], ["O", "24g", 0.0009, 0.25, 0.25]], "relaxed_in": "r²SCAN", "starting_structure": "a guess, made by putting other elements into another crystal's structure, with its cell estimated from like compounds, by learned potentials and a fit to DFT's volumes"}, "values": {"electron_mass_mₑ": 0.51, "electron_density_of_states_mass_mₑ": 0.81, "effective_density_of_conduction_states_at_300_K_per_cm3": 1.8e+19, "conduction_bottom_at": "Γ", "distance_to_the_next_conduction_band_of_its_spin_eV": 0.0, "distance_to_the_conduction_bottom_of_the_other_spin_eV": 0.11, "hole_mass_mₑ": 31, "hole_density_of_states_mass_mₑ": 28, "effective_density_of_valence_states_at_300_K_per_cm3": 3.7e+21, "valence_top_at": "Γ", "distance_to_the_next_valence_band_of_its_spin_eV": 0.0, "distance_to_the_valence_top_of_the_other_spin_eV": "over 3"}, "ground_state": {"method": "r²SCAN", "program": "dft", "energy_above_hull_meV_per_atom": 45, "magnetic_order": "ferromagnetic"}, "notes_on_the_results": {"notes": ["Spin–orbit coupling, which is left out, takes much of r²SCAN's gap, so the real masses may be far from these, and even several times lighter.", "Three bands of one spin meet at the conduction bottom, to within 5 meV.", "Holes, whose edge lies at Γ: 30.9 mₑ in all directions. Their density-of-states mass, that of one band with both spins which would hold as many carriers as all their valleys do, is 28.0 mₑ. Three bands of one spin meet at the edge, to within 5 meV. The other spin's edge lies about 3.19 eV lower.", "The gap of these bands, 0.77 eV, is well under HSE06's, 2.81, so their edges may be other states than the real ones, or have other shapes."], "on_the_method": {"known_error": "We have no test on magnets or on bands as narrow as its holes', whose masses depend strongly on the functional, and whose real carriers often hop as small polarons."}}, "run_times": {"this_property": ["r²SCAN single point with band energies, 2 runs (10 atoms, 8×8×8 k-mesh, spin-polarised): 87 s (bands at 1 k-point) and 94 s (bands at 20 k-points) on 4 vCPUs (Intel Xeon).", "r²SCAN single point with band energies, 5 runs (10 atoms, 8×8×8 k-mesh, spin-polarised): from 47 s (bands at 69 k-points) to 1.7 min (bands at 320 k-points) on 16 vCPUs (Intel Xeon), summing to 5.5 min.", "BoltzTraP2, band interpolation and Boltzmann transport (10 atoms, 13 bands, 211 irreducible k-points): 13 s on 4 vCPUs (Intel Xeon).", "Together these used 1.7 vCPU-hours."]}}